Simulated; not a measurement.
{"formula": "Ir5In6", "space_group": "Immm", "property": "Bader charges", "method": {"name": "r²SCAN, with Bader's analysis of the density", "program": "our DFT code", "known_error": "In our tests on over 100 crystals, our DFT code's and VASP's mean charges of an element differed by 0.01 e in the median, and by about 0.3 e at most, in perchlorates, where our DFT code's match a calculation with all the electrons."}, "notes": ["Sites are numbered by element in the order of the structure's list, and are given only where an element's atoms differ by 0.05 e or more.", "A Bader charge is not an oxidation state: in a salt it's usually smaller, and in an alloy it also counts how the atoms share the space.", "Our own script averages the atoms' charges, and gives any maximum of the density on a bond between two like atoms of a non-metal or metalloid to those atoms.", "Electrons between the atoms, as in an electride, count as an atom's unless the density has a maximum there.", "The values leave out spin–orbit coupling."], "values": {"mean_charges_e": {"Ir": -0.99, "In": 0.83}, "charges_of_unlike_sites_e": {"Ir1": -1.1, "Ir2": -1.1, "Ir3": -0.83}, "mean_basin_volumes_Å3": {"Ir": 20.8, "In": 15.4}}, "structure": {"cell": {"a": 4.578, "b": 6.254, "c": 13.741}, "sites": [["Ir", "2a", 0, 0, 0], ["Ir", "4i", 0, 0, 0.3288], ["Ir", "4j", 0.5, 0, 0.1624], ["In", "4h", 0, 0.236, 0.5], ["In", "8l", 0, 0.2575, 0.1626]], "relaxed_in": "r²SCAN", "starting_structure": "a guess, made by putting other elements into a known structure and scaling its cell"}, "ground_state": {"method": "r²SCAN", "program": "our DFT code", "energy_above_hull_meV_per_atom": 41, "magnetic_order": "none"}, "run_times": {"this_property": ["Our DFT code, r²SCAN single point with Bader charges (11 atoms, 480 k-points): 51 s on 4 vCPUs (AMD EPYC)."]}}